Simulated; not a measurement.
{"formula": "Y2Ru3Si5", "space_group": "P4/mnc", "property": "Bader charges", "method": {"name": "r²SCAN, with Bader's analysis of the density", "program": "our DFT code", "known_error": "In our tests on over 100 crystals, our DFT code's and VASP's mean charges of an element differed by 0.01 e in the median, and by about 0.3 e at most, in perchlorates, where our DFT code's match a calculation with all the electrons."}, "notes": ["Sites are numbered by element in the order of the structure's list, and are given only where an element's atoms differ by 0.05 e or more.", "A Bader charge is not an oxidation state: in a salt it's usually smaller, and in an alloy it also counts how the atoms share the space.", "Our own script averages the atoms' charges, and gives any maximum of the density on a bond between two like atoms of a non-metal or metalloid to those atoms.", "Electrons between the atoms, as in an electride, count as an atom's unless the density has a maximum there."], "caution": "The crystal's structure or ground state is in some doubt; see the notes after the results.", "structure": {"cell": {"a": 10.693, "c": 5.615}, "sites": [["Y", "8h", 0.0723, 0.2361, 0], ["Ru", "4d", 0, 0.5, 0.25], ["Ru", "8h", 0.3549, 0.625, 0], ["Si", "4e", 0, 0, 0.2586], ["Si", "8g", 0.1732, 0.6732, 0.25], ["Si", "8h", 0.1798, 0.4769, 0]], "relaxed_in": "r²SCAN", "starting_structure": "a guess, made by putting other elements into another crystal's structure, and relaxing or resizing it with learned potentials"}, "values": {"mean_charges_e": {"Y": 1.68, "Ru": -1.03, "Si": -0.06}, "charges_of_unlike_sites_e": {"Ru1": -1.07, "Ru2": -1.0, "Si1": -0.26, "Si2": -0.19, "Si3": 0.18}, "mean_basin_volumes_Å3": {"Y": 14.6, "Ru": 18.4, "Si": 15.3}}, "ground_state": {"method": "r²SCAN", "program": "our DFT code", "energy_above_hull_meV_per_atom": 0, "magnetic_order": "none"}, "notes_on_the_results": {"notes": ["The remaining notes are on the crystal's structure and ground state.", "Learned potentials relaxed some other structures of this formula and put them higher, and DFT didn't calculate them, so one may still be lower."]}, "run_times": {"this_property": ["Our DFT code, r²SCAN single point with Bader charges (40 atoms, 160 k-points): 42 s on 16 vCPUs (AMD EPYC)."]}}